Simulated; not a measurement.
{"material": "Pbca ZnAs(001) on Pnma Sr₂Si(001)", "family": "junctions of semiconductors and insulators", "design": {"substrate": "Sr2Si", "film": "ZnAs", "fit": 1}, "method": "One abrupt interface between two stoichiometric slabs in vacuum, at 0 K, with the film strained to the substrate. Indices are on the axes of each space group's standard setting. Each crystal was relaxed beforehand in r²SCAN+rVV10 in VASP. The learned potential PET-MAD ranked its faces and endings, and with D3 chose the arrangement, and but for magnetic metals and some other magnets set the film's thinning and inner displacements and each slab's far face, which DFT holds as they are. r²SCAN+rVV10 in our DFT code (PAW, 480 eV, dipole correction) relaxed up to 6 Å on each side of the interface, and the same atoms of each slab alone, for up to three pairs of endings. The values are those of the pair with the highest work of separation less the cost of its two cuts, which is the potential's less what the bare slabs gain in DFT. Band edges are those of the unstrained bulk crystals in HSE06, plus any spin–orbit shift, lined up by the atoms' potentials in each slab's middle, and followed to the interface along any field there. The spin–orbit shifts of Sr₂Si and ZnAs are from r²SCAN in VASP.", "check_against_measurements": {"summary": "The valence offsets were compared with published measurements on 103 pairs, whatever face was measured, and the conduction offsets on 40, many of them derived from measured gaps. They were 0.91 and 0.93 eV off (root mean square). Half of the valence offsets were within 0.38 eV, but 19 missed by over 1 eV, and the worst by 3.9 eV. Sorted afterwards, those with a face that is said to be made neutral by a partly filled plane, or with a warning of a field, did no better than predicting no change, and those with a gap of over 6 eV were about 1.2 eV off. The work and the dipole are unchecked. About a fifth of the library was added after this comparison: most of its magnets, ordered alloys and semimetals, every crystal of over 24 atoms, and those with Pr, Nd or a noble gas.", "properties": {"valence offset": {"bar": "missed, with a mean error in a change of 0.92 eV, against a bar of 0.35 and 1.76 for predicting no change", "least_change_taken_as_resolved": "0.95 eV"}, "conduction offset": {"bar": "missed, with a mean error in a change of 0.70 eV, against a bar of 0.35 and 1.42 for predicting no change", "least_change_taken_as_resolved": "0.95 eV"}}}, "warnings": ["Nothing tests how far the two crystals would react in time, or whether this interface could be grown. Other faces, endings or oxygen contents can give very different values."], "caution": "Some of these results are doubtful; see the notes after them.", "substrate": {"formula": "Sr2Si", "space_group": "Pnma", "lattice_lengths_A": [8.091, 5.12, 9.56], "face": "(001)", "cells_in_the_ending": 1, "outer_planes_before_relaxing": "Sr, SrSi at 0.8 Å, SrSi at 2.5 Å", "on_the_relaxed_bare_face": "each element's outermost atom lies at a depth of 0.0 Å for Sr and 0.8 Å for Si", "hse06_gap_eV": 0.79, "r2scan_rvv10_gap_without_spin_orbit_coupling_eV": 0.59, "spin_orbit_coupling_included": true, "bare_ionisation_energy_eV": 2.72, "bare_electron_affinity_eV": 1.93}, "film": {"formula": "ZnAs", "space_group": "Pbca", "lattice_lengths_A": [5.661, 7.215, 7.531], "face": "(001)", "cells_in_the_ending": 1, "outer_planes_before_relaxing": "Zn₂As₂, Zn₂As₂ at 1.9 Å", "on_the_relaxed_bare_face": "each element's outermost atom lies at a depth of 0.0 Å for As and 0.6 Å for Zn", "note": "The lattice lengths are the unstrained crystal's, and the bare levels the strained film's.", "hse06_gap_eV": 0.91, "r2scan_rvv10_gap_without_spin_orbit_coupling_eV": 0.78, "spin_orbit_coupling_included": true, "bare_ionisation_energy_eV": 4.86, "bare_electron_affinity_eV": 3.95}, "fit": "3 cells of ZnAs(001) on 3 of Sr₂Si(001), with [110] along [1-10], in 124.3 Å² and 234 atoms; the film is strained by +4.4% and −2.9% in the plane and −0.3% along its normal", "values": {"valence_offset_eV": -0.38, "conduction_offset_eV": -0.26, "work_of_separation_J_per_m2": 1.27, "shortest_distance_across_A": 2.35, "interface_dipole_eV": 1.76, "alignment": "staggered (type II), with the lower conduction edge in ZnAs and the higher valence edge in Sr₂Si"}, "standard_errors": {}, "definitions": {"valence_offset_eV": "The film's valence edge less the substrate's.", "conduction_offset_eV": "The film's conduction edge less the substrate's.", "work_of_separation_J_per_m2": "The energy to part the interface into two relaxed slabs, with the film still strained.", "shortest_distance_across_A": "The shortest distance between an atom of the substrate and one of the film.", "interface_dipole_eV": "How far joining raises the film's levels against the substrate's, from where a common vacuum level puts them."}, "search": ["the learned potential PET-MAD, with D3's dispersion, relaxed 32 placings, and has a work of separation of 1.41 J/m² for this one", "Sr₂Si ends, before relaxing and in one cell of its face, in Sr, SrSi at 0.8 Å, SrSi at 2.5 Å", "ZnAs ends, before relaxing and in one cell of its face, in Zn₂As₂, Zn₂As₂ at 1.9 Å"], "other_endings": [], "bonding": "shortest distance across 2.35 Å (Zn–Si, the film's atom first); contacts within 1.17 times their covalent radii and 0.7 Å of both atoms' shortest: Zn–Si 3.2 per nm² at 2.35–2.48 Å, As–Sr 9.7 per nm² at 3.08–3.51 Å, Zn–Sr 3.2 per nm² at 3.34–3.71 Å", "structure": {"cell_A": [[5.12, 8.091, 0.0], [-10.241, 8.091, 0.0], [0.0, 0.0, 57.6]], "symbols": "Sr Si Sr Sr Si Sr Sr Si Sr Sr Si Sr Sr Si Sr Sr Si Sr Sr Si Sr Sr Si Sr Sr Si Sr Sr Si Sr Sr Si Sr Sr Si Sr Sr Si Sr Sr Si Sr Sr Si Sr Sr Si Sr Sr Si Sr Sr Si Sr Sr Si Sr Sr Si Sr Sr Si Sr Sr Si Sr Sr Si Sr Sr Si Sr Sr Si Sr Sr Si Sr Sr Si Sr Sr Si Sr Sr Si Sr Sr Si Sr Zn Zn As As As As Zn Zn Zn Zn As As As As Zn Zn Zn Zn As As As As Zn Zn Zn Zn As As As As Zn Zn Zn Zn As As As As Zn Zn Zn Zn As As As As Zn Zn Zn Zn As As As As Zn Zn Zn Zn As As As As Zn Zn Zn Zn As As As As Zn Zn Zn Zn As As As As Zn Zn Zn Zn As As As As Zn Zn Zn Zn As As As As Zn Zn Zn Zn As As As As Zn Zn Zn Zn As As As As Zn Zn Zn Zn As As As As Zn Zn Zn Zn As As As As Zn Zn Zn Zn As As As As Zn Zn Zn Zn As As As As Zn Zn", "substrate_atoms": 90, "positions_from_the_learned_potential_A": [[-1.28, 11.82, 6.58], [-3.84, 10.17, 7.36], [-3.85, 15.15, 7.21], [-1.28, 9.25, 8.95], [-6.41, 6.07, 9.0], [-3.84, 12.1, 9.79], [-8.96, 8.0, 11.24], [-1.28, 10.14, 11.95], [-6.4, 5.27, 12.19], [-3.84, 10.91, 13.68], [-3.84, 14.13, 13.91], [-1.28, 8.25, 14.61], [-1.28, 12.29, 16.04], [-3.84, 10.09, 16.73], [-3.84, 14.95, 16.97], [-1.28, 9.32, 18.46], [-6.4, 6.1, 18.69], [-3.84, 11.98, 19.39], [-8.96, 7.94, 20.82], [-1.28, 10.14, 21.51], [-6.4, 5.27, 21.75], [-3.84, 10.91, 23.24], [-3.84, 14.13, 23.47], [-1.21, 8.26, 24.27], [-1.36, 12.02, 25.64], [-3.8, 10.0, 26.43], [-8.93, 7.22, 26.41], [-1.89, 8.85, 29.11], [-6.46, 6.11, 27.74], [-3.75, 12.49, 28.76], [-6.4, 11.82, 6.58], [1.28, 2.08, 7.36], [1.27, 7.06, 7.21], [-6.4, 9.25, 8.95], [3.83, 6.07, 9.0], [1.28, 4.01, 9.79], [1.28, 8.0, 11.24], [-6.4, 10.14, 11.95], [-6.4, 13.37, 12.19], [1.28, 2.82, 13.68], [1.28, 6.04, 13.91], [-6.4, 8.25, 14.61], [-6.4, 12.29, 16.04], [-8.96, 10.09, 16.73], [1.28, 6.86, 16.97], [-6.4, 9.32, 18.46], [3.84, 6.1, 18.69], [1.28, 3.89, 19.39], [1.28, 7.94, 20.82], [-6.4, 10.14, 21.51], [-6.4, 13.37, 21.75], [1.28, 2.82, 23.24], [1.28, 6.04, 23.47], [-6.26, 8.22, 24.33], [-6.35, 12.26, 25.67], [-8.79, 10.31, 26.26], [1.06, 6.94, 27.14], [-6.26, 9.23, 28.39], [4.01, 6.37, 28.05], [1.2, 3.84, 29.19], [-1.28, 3.73, 6.58], [1.28, 10.17, 7.36], [-3.85, 7.06, 7.21], [-1.28, 1.16, 8.95], [-1.29, 6.07, 9.0], [-3.84, 4.01, 9.79], [-3.84, 8.0, 11.24], [-1.28, 2.05, 11.95], [-1.28, 5.27, 12.19], [1.28, 10.91, 13.68], [-3.84, 6.04, 13.91], [3.84, 8.25, 14.61], [-1.28, 4.2, 16.04], [1.28, 10.09, 16.73], [-3.84, 6.86, 16.97], [-1.28, 1.23, 18.46], [-1.28, 6.1, 18.69], [-3.84, 3.89, 19.39], [-3.84, 7.94, 20.82], [-1.28, 2.05, 21.51], [-1.28, 5.27, 21.75], [1.28, 10.91, 23.24], [-3.84, 6.04, 23.47], [3.58, 8.12, 24.2], [-1.08, 4.19, 25.22], [1.09, 9.9, 26.15], [-3.74, 6.71, 26.57], [-1.34, 1.65, 27.71], [-1.44, 5.01, 27.94], [-4.13, 3.68, 28.91], [-6.67, 9.04, 50.42], [-4.06, 13.31, 50.46], [-4.38, 9.26, 51.01], [-0.55, 9.39, 51.02], [-3.96, 11.04, 49.38], [-7.7, 11.0, 49.34], [-1.62, 10.61, 49.03], [-4.43, 7.47, 49.1], [-2.38, 13.62, 47.39], [-5.14, 10.07, 47.38], [-3.12, 8.39, 47.14], [-6.87, 8.24, 47.14], [-5.31, 11.94, 45.61], [-1.56, 12.05, 45.61], [-6.04, 6.61, 45.38], [-3.34, 10.28, 45.4], [-6.9, 9.31, 43.63], [-4.18, 12.98, 43.61], [-4.46, 9.24, 43.4], [-0.7, 9.35, 43.4], [-3.96, 11.07, 41.86], [-7.72, 10.96, 41.85], [-1.53, 11.0, 41.63], [-4.24, 7.33, 41.64], [-2.38, 13.7, 39.87], [-5.1, 10.03, 39.87], [-3.12, 8.38, 39.64], [-6.87, 8.26, 39.65], [-5.31, 11.94, 38.11], [-1.56, 12.05, 38.1], [-6.04, 6.61, 37.87], [-3.34, 10.28, 37.89], [-6.9, 9.31, 36.12], [-4.18, 12.98, 36.1], [-4.46, 9.24, 35.89], [-0.7, 9.35, 35.89], [-4.0, 11.08, 34.36], [-7.75, 10.93, 34.3], [-1.54, 10.99, 34.22], [-4.38, 7.27, 34.26], [-2.46, 13.62, 32.33], [-5.72, 9.9, 32.77], [-3.27, 8.29, 32.3], [-7.08, 8.0, 31.95], [-5.69, 11.46, 30.88], [-1.56, 11.81, 30.69], [-6.16, 6.37, 30.08], [-3.46, 10.65, 31.7], [0.16, 11.74, 50.42], [-2.35, 7.91, 50.46], [-2.68, 3.86, 51.01], [1.16, 4.0, 51.02], [-2.26, 5.65, 49.38], [-5.99, 5.61, 49.34], [0.09, 5.21, 49.03], [2.4, 10.17, 49.1], [-0.67, 8.23, 47.39], [-3.43, 4.68, 47.38], [-1.42, 3.0, 47.14], [-0.04, 10.93, 47.14], [-3.61, 6.54, 45.61], [0.15, 6.65, 45.61], [0.78, 9.31, 45.38], [-1.63, 4.89, 45.4], [-0.07, 12.01, 43.63], [-2.48, 7.58, 43.61], [-2.75, 3.84, 43.4], [1.0, 3.96, 43.4], [-2.26, 5.68, 41.86], [-6.01, 5.57, 41.85], [0.18, 5.6, 41.63], [2.59, 10.03, 41.64], [-0.68, 8.3, 39.87], [-3.39, 4.64, 39.87], [-1.41, 2.99, 39.64], [-0.04, 10.96, 39.65], [-3.61, 6.54, 38.11], [0.15, 6.65, 38.1], [0.78, 9.31, 37.87], [-1.63, 4.89, 37.89], [-0.07, 12.01, 36.12], [-2.48, 7.58, 36.1], [-2.75, 3.84, 35.89], [1.0, 3.96, 35.89], [-2.28, 5.71, 34.37], [-6.09, 5.51, 34.34], [0.2, 5.6, 34.15], [-2.47, 2.03, 34.1], [-0.95, 7.76, 32.69], [-3.37, 4.83, 32.31], [-1.39, 3.16, 32.05], [0.05, 11.12, 32.35], [-3.75, 6.69, 30.52], [0.17, 6.94, 30.53], [0.96, 9.06, 31.56], [-1.66, 5.29, 30.27], [1.86, 6.35, 50.42], [-0.64, 2.52, 50.46], [4.15, 6.56, 51.01], [-7.38, 6.69, 51.02], [4.57, 8.35, 49.38], [0.84, 8.3, 49.34], [-8.45, 7.91, 49.03], [-6.14, 12.86, 49.1], [1.04, 2.83, 47.39], [3.4, 7.37, 47.38], [-4.83, 13.78, 47.14], [1.66, 5.54, 47.14], [3.22, 9.24, 45.61], [-8.38, 9.35, 45.61], [-7.75, 12.0, 45.38], [-5.04, 15.68, 45.4], [1.64, 6.62, 43.63], [-0.77, 2.19, 43.61], [4.08, 6.54, 43.4], [-7.53, 6.65, 43.4], [4.57, 8.37, 41.86], [0.81, 8.26, 41.85], [-8.36, 8.3, 41.63], [-5.94, 12.72, 41.64], [1.03, 2.91, 39.87], [3.44, 7.33, 39.87], [-4.82, 13.77, 39.64], [1.66, 5.57, 39.65], [3.22, 9.24, 38.11], [-8.38, 9.35, 38.1], [-7.75, 12.0, 37.87], [-5.04, 15.68, 37.89], [1.64, 6.62, 36.12], [-0.77, 2.19, 36.1], [4.08, 6.54, 35.89], [-7.53, 6.65, 35.89], [4.55, 8.37, 34.33], [0.84, 8.26, 34.36], [-8.39, 8.22, 34.12], [-6.04, 12.76, 34.17], [1.02, 2.79, 32.34], [3.44, 7.43, 32.33], [-4.92, 13.57, 32.06], [1.66, 5.62, 31.97], [3.14, 9.34, 30.65], [-8.6, 9.23, 30.54], [3.47, 5.6, 30.21], [-5.21, 15.74, 29.93]], "relaxed_positions_A": [[-1.28, 11.82, 6.58], [-3.84, 10.17, 7.36], [-3.85, 15.15, 7.21], [-1.28, 9.25, 8.95], [-6.41, 6.07, 9.0], [-3.84, 12.1, 9.79], [-8.96, 8.0, 11.24], [-1.28, 10.14, 11.95], [-6.4, 5.27, 12.19], [-3.84, 10.91, 13.68], [-3.84, 14.13, 13.91], [-1.28, 8.25, 14.61], [-1.28, 12.29, 16.04], [-3.84, 10.09, 16.73], [-3.84, 14.95, 16.97], [-1.28, 9.32, 18.46], [-6.4, 6.1, 18.69], [-3.84, 11.98, 19.39], [-8.96, 7.94, 20.82], [-1.28, 10.14, 21.51], [-6.4, 5.27, 21.75], [-3.84, 10.91, 23.24], [-3.84, 14.13, 23.47], [-1.25, 8.3, 24.22], [-1.4, 12.12, 25.57], [-3.81, 10.02, 26.42], [-8.99, 7.26, 26.41], [-1.72, 8.76, 28.78], [-6.49, 6.16, 27.75], [-3.77, 12.45, 28.71], [-6.4, 11.82, 6.58], [1.28, 2.08, 7.36], [1.27, 7.06, 7.21], [-6.4, 9.25, 8.95], [3.83, 6.07, 9.0], [1.28, 4.01, 9.79], [1.28, 8.0, 11.24], [-6.4, 10.14, 11.95], [-6.4, 13.37, 12.19], [1.28, 2.82, 13.68], [1.28, 6.04, 13.91], [-6.4, 8.25, 14.61], [-6.4, 12.29, 16.04], [-8.96, 10.09, 16.73], [1.28, 6.86, 16.97], [-6.4, 9.32, 18.46], [3.84, 6.1, 18.69], [1.28, 3.89, 19.39], [1.28, 7.94, 20.82], [-6.4, 10.14, 21.51], [-6.4, 13.37, 21.75], [1.28, 2.82, 23.24], [1.28, 6.04, 23.47], [-6.3, 8.24, 24.27], [-6.33, 12.26, 25.61], [-8.8, 10.35, 26.3], [1.12, 6.83, 26.79], [-6.31, 9.27, 28.3], [3.97, 6.38, 28.1], [1.24, 3.94, 29.14], [-1.28, 3.73, 6.58], [1.28, 10.17, 7.36], [-3.85, 7.06, 7.21], [-1.28, 1.16, 8.95], [-1.29, 6.07, 9.0], [-3.84, 4.01, 9.79], [-3.84, 8.0, 11.24], [-1.28, 2.05, 11.95], [-1.28, 5.27, 12.19], [1.28, 10.91, 13.68], [-3.84, 6.04, 13.91], [3.84, 8.25, 14.61], [-1.28, 4.2, 16.04], [1.28, 10.09, 16.73], [-3.84, 6.86, 16.97], [-1.28, 1.23, 18.46], [-1.28, 6.1, 18.69], [-3.84, 3.89, 19.39], [-3.84, 7.94, 20.82], [-1.28, 2.05, 21.51], [-1.28, 5.27, 21.75], [1.28, 10.91, 23.24], [-3.84, 6.04, 23.47], [3.66, 8.15, 24.09], [-1.14, 4.21, 25.2], [0.89, 9.89, 26.23], [-3.78, 6.76, 26.5], [-1.46, 1.71, 27.71], [-1.45, 5.1, 27.93], [-4.22, 3.84, 28.8], [-6.69, 9.03, 50.5], [-4.08, 13.29, 50.54], [-4.4, 9.24, 51.09], [-0.57, 9.37, 51.1], [-3.98, 11.02, 49.46], [-7.72, 10.98, 49.42], [-1.64, 10.59, 49.11], [-4.45, 7.45, 49.18], [-2.4, 13.6, 47.47], [-5.16, 10.05, 47.46], [-3.15, 8.37, 47.22], [-6.89, 8.22, 47.22], [-5.33, 11.92, 45.7], [-1.58, 12.03, 45.69], [-6.07, 6.59, 45.46], [-3.36, 10.26, 45.48], [-6.92, 9.29, 43.71], [-4.2, 12.96, 43.7], [-4.48, 9.22, 43.48], [-0.72, 9.33, 43.48], [-3.99, 11.05, 41.95], [-7.74, 10.94, 41.94], [-1.55, 10.98, 41.71], [-4.26, 7.31, 41.72], [-2.41, 13.68, 39.96], [-5.12, 10.01, 39.95], [-3.14, 8.36, 39.72], [-6.89, 8.25, 39.73], [-5.33, 11.92, 38.19], [-1.58, 12.03, 38.18], [-6.07, 6.59, 37.96], [-3.36, 10.26, 37.97], [-6.92, 9.29, 36.2], [-4.2, 12.96, 36.19], [-4.48, 9.22, 35.97], [-0.72, 9.33, 35.97], [-3.97, 11.06, 34.47], [-7.76, 10.92, 34.4], [-1.53, 10.97, 34.25], [-4.35, 7.25, 34.29], [-2.41, 13.64, 32.35], [-5.53, 9.79, 32.81], [-3.22, 8.33, 32.37], [-7.07, 8.02, 32.07], [-5.71, 11.46, 30.98], [-1.52, 11.88, 30.73], [-6.14, 6.4, 30.08], [-3.43, 10.59, 31.46], [0.14, 11.72, 50.5], [-2.37, 7.89, 50.54], [-2.7, 3.84, 51.09], [1.14, 3.98, 51.1], [-2.28, 5.63, 49.46], [-6.01, 5.59, 49.42], [0.07, 5.2, 49.11], [2.38, 10.15, 49.18], [-0.69, 8.21, 47.47], [-3.45, 4.66, 47.46], [-1.44, 2.98, 47.22], [-0.07, 10.92, 47.22], [-3.63, 6.53, 45.7], [0.13, 6.63, 45.69], [0.76, 9.29, 45.46], [-1.65, 4.87, 45.48], [-0.09, 11.99, 43.71], [-2.5, 7.56, 43.7], [-2.77, 3.82, 43.48], [0.98, 3.94, 43.48], [-2.28, 5.66, 41.95], [-6.03, 5.55, 41.94], [0.16, 5.59, 41.71], [2.57, 10.01, 41.72], [-0.7, 8.29, 39.96], [-3.41, 4.62, 39.95], [-1.43, 2.97, 39.72], [-0.06, 10.94, 39.73], [-3.63, 6.53, 38.19], [0.13, 6.63, 38.18], [0.76, 9.29, 37.96], [-1.65, 4.87, 37.97], [-0.09, 11.99, 36.2], [-2.5, 7.56, 36.19], [-2.77, 3.82, 35.97], [0.98, 3.94, 35.97], [-2.26, 5.68, 34.46], [-6.09, 5.51, 34.41], [0.22, 5.6, 34.18], [-2.48, 1.99, 34.14], [-0.85, 7.94, 32.68], [-3.33, 4.81, 32.33], [-1.36, 3.14, 32.18], [0.06, 11.08, 32.37], [-3.72, 6.71, 30.63], [0.19, 6.89, 30.65], [0.99, 9.12, 31.29], [-1.67, 5.32, 30.27], [1.84, 6.33, 50.5], [-0.67, 2.5, 50.54], [4.13, 6.54, 51.09], [-7.4, 6.67, 51.1], [4.55, 8.33, 49.46], [0.82, 8.28, 49.42], [-8.47, 7.89, 49.11], [-6.16, 12.85, 49.18], [1.02, 2.82, 47.47], [3.37, 7.36, 47.46], [-4.85, 13.76, 47.22], [1.64, 5.52, 47.22], [3.2, 9.22, 45.7], [-8.41, 9.33, 45.69], [-7.77, 11.99, 45.46], [-5.06, 15.66, 45.48], [1.62, 6.6, 43.71], [-0.79, 2.17, 43.7], [4.06, 6.52, 43.48], [-7.55, 6.63, 43.48], [4.55, 8.36, 41.95], [0.79, 8.25, 41.94], [-8.38, 8.28, 41.71], [-5.96, 12.71, 41.72], [1.01, 2.89, 39.96], [3.42, 7.32, 39.95], [-4.84, 13.76, 39.72], [1.64, 5.55, 39.73], [3.2, 9.22, 38.19], [-8.41, 9.33, 38.18], [-7.77, 11.99, 37.96], [-5.06, 15.66, 37.97], [1.62, 6.6, 36.2], [-0.79, 2.17, 36.19], [4.06, 6.52, 35.97], [-7.55, 6.63, 35.97], [4.56, 8.35, 34.44], [0.85, 8.26, 34.47], [-8.38, 8.24, 34.17], [-6.02, 12.7, 34.23], [1.08, 2.85, 32.34], [3.54, 7.43, 32.36], [-4.89, 13.55, 32.18], [1.7, 5.61, 32.08], [3.26, 9.33, 30.73], [-8.49, 9.29, 30.57], [3.57, 5.66, 30.31], [-5.08, 15.82, 29.81]], "largest_force_eV_per_A": 0.029}, "notes_on_the_results": {"warnings": ["The joined cell has rearranged, moving an atom of Zn in ZnAs by 2.1 Å, and another search could end elsewhere.", "The comparison with measurements had no search of the whole zone, and took every spin–orbit shift from r²SCAN, so it doesn't test how the edges of ZnAs are found here."]}, "run_times": ["structure search with the learned potential PET-MAD and D3 (234 atoms): 500 s on 16 vCPUs (AMD EPYC).", "r²SCAN+rVV10 potentials and edges of a bulk crystal in our DFT code, 2 runs (12 to 16 atoms): 6 to 7 s each on 16 vCPUs (AMD EPYC).", "HSE06 band edges of a bulk crystal in our DFT code, 2 runs (12 to 16 atoms): 10 to 13 s each on 16 vCPUs (AMD EPYC).", "r²SCAN+rVV10 relaxation of a slab in our DFT code, 3 runs (90 to 234 atoms): 76 to 1,494 s each on 16 vCPUs (AMD EPYC).", "r²SCAN+rVV10 single point of a slab in our DFT code, 3 runs (90 to 234 atoms): 39 to 402 s each on 16 vCPUs (AMD EPYC).", "HSE06 band edges of Sr₂Si, at listed points and over the zone, in our DFT code (12 atoms): 13 s on 16 vCPUs (Intel Xeon).", "HSE06 band edges of ZnAs, at listed points and over the zone, in our DFT code (16 atoms): 15 s on 16 vCPUs (AMD EPYC)."]}